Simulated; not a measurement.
{"reaction": "MoOF4 + SiH3OH → Mo(OSiH3)(OH)F4", "site": "SiH3OH stands for a lone silanol, in its smallest model. The surface is silica.", "what": "Addition across Mo=O. It breaks H–O, and makes Mo–O and H–O.", "about": "In area-selective deposition, unwanted growth often starts at a few sites or flaws of the surface that should stay bare. This is one first reaction at such a site, of a precursor, a fragment of one, an inhibitor, a co-reactant or a by-product. The second reactant is a small molecule that stands for one site of a surface, and its other groups only cap the bonds that would go on into the solid. It's free in the gas, so it lacks the solid's stiffness, crowding and neighbouring sites, and a cap that bends round and binds can set a value or a trend. Each molecule is taken as a monomer, though some dimerise, as many of Al's do. The entropies and rates are those of two free molecules, so they don't give a chance of sticking to a surface. The reaction was listed by rule, so the same pair may react faster in another way, and its molecules may never have been made. A complex may be held by a cap, and needn't be the lowest. Formulas show which atoms were joined at the start, and no multiple bonds.", "method": {"program": "PySCF 2.15.1, in Gaussian basis sets with density fitting. Elements beyond Kr have scalar-relativistic core potentials, and lighter ones no relativity.", "search": "The learned potential OrbMol-v2 searched each molecule's shapes, conformers and spins. It sought the path from random guesses with the bonds half made, and by drawing the free molecules together, and followed each saddle down on both sides. Isomers of one complex are taken to interconvert freely.", "structures": "The lowest few forms of each molecule and the lowest path's saddles were relaxed in ωB97X-D3(BJ), in def2-TZVP with def2-SVP on C and H. So were that path's intermediates, and the reactants' complex and the deepest one where the potential binds them by over 34 kJ/mol, in one whole spin. That functional also gave the harmonic vibrations (by finite differences), the dipoles, the Mayer bond orders and the Hirshfeld charges, whose free atoms are spherical, spin-restricted Hartree–Fock ones. A structure that is marked as repeated is ωB97X-V's instead, as are its vibrations.", "energies": "Single points on those structures in def2-TZVPD, with no counterpoise correction. ωB97M-V is the main method, and each molecule has the spin that is lowest in it. Open shells are unrestricted, and so is a singlet saddle, pair's complex or molecule with a partly filled d shell, where ωB97X-D3(BJ) finds that lower. Those states were tested for stability only in that functional, from which the others start. The d⁰ molecules of Cr, Ru and Os were tested too, unless a doubt says otherwise, but are taken as open shells only where all four functionals prefer that by 8 kJ/mol or more, since exact exchange favours it. Other singlet molecules are restricted and untested. r²SCAN has no exact exchange, and usually puts barriers too low. Spin–orbit coupling is left out, but for the levels of free O, OH and halogen atoms, which are from separate first-order PBE0 runs in our DFT code.", "CCSD(T)": "On restricted Hartree–Fock orbitals with a frozen core, in def2-TZVPP, plus MP2's change on going to def2-QZVPP. It isn't extrapolated to a complete basis. Transition metals' outer s and p shells, and the d shells of Ga to Br and In to I, are correlated in these valence bases with no counterpoise correction, which overbinds their saddles and complexes (by up to 26 kJ/mol, or 39%, in a few tests in MP2).", "thermal_terms": "Ideal gases at 1 bar, of rigid rotors with unscaled harmonic vibrations, each in one conformer. The entropy of modes under about 100 cm⁻¹ is damped by Grimme's formula. All the methods share these terms.", "rates": "Transition-state theory from the free reactants over each saddle, with Eckart's tunnelling. That is in series with their meeting, as hard spheres 5 Å across, and with the products' parting, by detailed balance with such a meeting (or for a single product, with its falling apart at kT/h). They're forward rates, in the limit of high pressure, with any complex in a steady state. An error of 10 kJ/mol changes one eightfold at 300 °C. The shared entropies' error can be tenfold too, and isn't in the spread."}, "known_errors": ["Against measurements on small molecules, ωB97M-V missed three of our five marks. Its reaction enthalpies are off by 7 kJ/mol on average (8%) in 27 cases with no transition metal, which passed, and by 20 (24%) in 14 with one, which missed. Its 16 rates of abstraction are off threefold on average, which passed. Its 12 other rates are off twentyfold, and their changes between like cases by 106%, which missed. The worst are its only two of transition metals: Ti(NMe2)4 with NH3 is ten million times too slow, for no known reason, and Fe(CO)4 with H2, which changes spin, 20,000 times too fast. Its 20 activation energies are off by 7 kJ/mol (42%), which missed. In that order CCSD(T), which lacks that Ti case, is off by 6%, 16%, elevenfold, eightfold and 21%. Four more cases have no calculated rate. Nearly all the rates are of silanes and germanes, and none is of Mo, W, Ru, Rh or Ir, nor of an exchange between centres, a silylation, an addition to an oxo or a transfer of O.", "In 47 random cases with a rate, most of them small, a separate search from other random starts gave one over ten times higher in 1 (2%), by 300,000 times, and over ten times lower in 2.", "DFT refines only the potential's lowest saddle for a stage, unless that fails. ", "No site's model was checked against a measurement on a surface. So a small difference between two sites may be chance."], "molecules": {"MoOF4": {"spin": "singlet", "charges_e": ["Mo +1.13"], "dipole_D": 0.24, "symmetry_number": 4}, "SiH3OH": {"spin": "singlet", "reacting_bonds": ["H–O 0.96 Å, order 0.94"], "dipole_D": 1.35, "symmetry_number": 1}, "Mo(OSiH3)(OH)F4": {"spin": "singlet", "reacting_bonds": ["Mo–O 1.81 Å, order 1.10", "H–O 0.97 Å, order 0.93"], "charges_e": ["Mo +1.10"], "dipole_D": 2.24, "symmetry_number": 1}}, "the_parted_bond_in_the_product": "H–O 4.12 Å, order 0.00", "reaction_enthalpy_at_298_K_kJ_mol": {"ωB97M-V": 21.0, "PW6B95-D3(BJ)": 11.9, "PBE0-D3(BJ)": 12.9, "r²SCAN-D4": -5.3, "CCSD(T)": 33.0, "range": "38.3 kJ/mol, 228% of their mean size", "signs": "differ"}, "of_which_zero_point_kJ_mol": 5.5, "reaction_entropy_at_298_K_J_mol_K": -161.4, "ωB97M-V_reaction_free_energy_at_1_bar_kJ_mol": {"100 °C": 81.7, "200 °C": 98.3, "300 °C": 114.8, "400 °C": 131.0}, "paths": [{"whole_spin": "singlet", "tries": 192, "path": "The lowest found. A lower one may exist.", "stages": [{"repeated": "So it was repeated in ωB97X-V, which gave any structure and vibrations here. ", "saddle_between": "the reactants' complex and the product, by descents in DFT", "imaginary_mode_cm-1": "1324i", "enthalpy_over_the_free_reactants_at_298_K_kJ_mol": {"ωB97M-V": 90.9, "PW6B95-D3(BJ)": 85.9, "PBE0-D3(BJ)": 81.2, "r²SCAN-D4": 61.6, "CCSD(T)": 95.3, "range": "33.7 kJ/mol, 41% of their mean size", "signs": "agree"}, "of_which_zero_point_kJ_mol": -3.6, "entropy_at_298_K_J_mol_K": -170.5, "parting": ["H–O 1.30 Å, order 0.32"], "forming": ["Mo–O 2.05 Å, order 0.66", "H–O 1.15 Å, order 0.56"], "charge_on_the_first_reactants_atoms_e": 0.0, "structure_Å": "Mo 0.00 0.00 0.00; F 0.26 1.22 1.34; F -0.40 -0.82 -1.59; F 1.06 1.12 -1.02; F -1.73 0.57 -0.01; O -0.10 -1.43 1.02; O 1.85 -0.87 0.19; H 1.03 -1.60 0.88; Si 3.40 -0.57 -0.38; H 4.25 -1.65 0.17; H 3.39 -0.61 -1.86; H 3.85 0.75 0.11"}], "lowest_complexes_found": [{"what": "the reactants' complex", "enthalpy_over_the_free_reactants_at_298_K_kJ_mol": {"ωB97M-V": -65.1, "PW6B95-D3(BJ)": -61.4, "PBE0-D3(BJ)": -57.9, "r²SCAN-D4": -62.0, "range": "7.2 kJ/mol, 12% of their mean size", "signs": "agree"}, "entropy_at_298_K_J_mol_K": -146.0, "parting": ["H–O 0.96 Å, order 0.93"], "forming": ["Mo–O 2.36 Å, order 0.24", "H–O 4.50 Å, order 0.00"], "charge_on_the_first_reactants_atoms_e": -0.13}]}], "rates": {"°C": [100, 200, 300, 400], "log10_rate_constant_cm3_per_molecule_and_s": {"ωB97M-V": [-27.5, -24.9, -23.2, -21.9], "PW6B95-D3(BJ)": [-26.8, -24.4, -22.7, -21.5], "PBE0-D3(BJ)": [-26.2, -23.9, -22.3, -21.2], "r²SCAN-D4": [-23.4, -21.7, -20.5, -19.6], "CCSD(T)": [-28.1, -25.4, -23.6, -22.2], "range": [4.7, 3.7, 3.1, 2.6]}, "ωB97M-V_log10_chance_per_collision": [-18.1, -15.5, -13.8, -12.6], "ωB97M-V_limited_at_300_°C_by": "a saddle", "ωB97M-V_tunnelling_factor_at_the_highest_saddle": [3.7, 2.2, 1.7, 1.4]}, "run_times": ["search over shapes, conformers and spins, with the learned potential OrbMol-v2, 3 runs (6 to 12 atoms): 14 to 40 s each on 4 vCPUs (AMD EPYC, Intel Xeon).", "ωB97X-D3(BJ) relaxations and vibrations, and single points in four functionals, in PySCF, 2 runs (6 to 12 atoms): 175 to 1,907 s each on 8 vCPUs (AMD EPYC).", "ωB97X-D3(BJ) relaxations and vibrations, and single points in four functionals, in PySCF (6 atoms): 55 s on 4 vCPUs (AMD EPYC).", "search for a reaction's path, with the learned potential OrbMol-v2, 2 runs (12 atoms): 281 to 536 s each on 16 vCPUs (AMD EPYC).", "ωB97X-D3(BJ) saddle search and vibrations, and single points in four functionals, in PySCF (12 atoms): 1,781 s on 8 vCPUs (AMD EPYC).", "ωB97X-V saddle search and vibrations, and single points in four functionals, in PySCF (12 atoms): 1,870 s on 32 vCPUs (AMD EPYC).", "ωB97X-D3(BJ) relaxation of a complex, its vibrations, and single points in four functionals, in PySCF (12 atoms): 1,036 s on 8 vCPUs (AMD EPYC).", "CCSD(T) in a triple-zeta basis, and MP2 in that and a quadruple-zeta one, in PySCF, 2 runs (12 atoms): 3,453 to 3,613 s each on 16 vCPUs (AMD EPYC).", "CCSD(T) in a triple-zeta basis, and MP2 in that and a quadruple-zeta one, in PySCF (6 atoms): 485 s on 8 vCPUs (AMD EPYC).", "CCSD(T) in a triple-zeta basis, and MP2 in that and a quadruple-zeta one, in PySCF (6 atoms): 28 s on 4 vCPUs (AMD EPYC)."]}